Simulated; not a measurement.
{"formula": "Mn3Rh4Sb", "space_group": "I4/mmm", "property": "plasma frequency and Fermi velocity", "method": {"name": "r²SCAN", "program": "The DFT code and BoltzTraP2 26.3.1", "known_error": "In our tests on 28 metals, its plasma frequencies missed the measured ones by 13% in the median and were mostly too high, most of all in the magnets Fe and FeSn, at 1.7 and 2.6 times the measured."}, "notes": ["BoltzTraP2 interpolated the bands from 1066 irreducible k-points. The sums over the Fermi surface are at 300 K, without spin–orbit coupling. The plasma frequency is Drude's, unscreened. All electrons are taken to have one mean free path λ, which isn't calculated. Correlations that make electrons heavier are left out.", "These are the figures of the magnetic order that is given, and can change much with that order.", "The remaining notes are on the crystal's structure and ground state.", "r²SCAN can give a metal moments that are too large, or that the real one lacks, and can choose the wrong order.", "r²SCAN's large moments on Mn made several metals' volumes over 5% too large in our tests."], "values": {"plasma_frequency_eV": 3.46, "rms_fermi_velocity_1e5_m_per_s": 5.71, "resistivity_times_mean_free_path_1e-16_ohm_m2": 26.2, "lowest_plasma_frequency_eV": 3.3, "highest_plasma_frequency_eV": 3.53, "resistivity_times_mean_free_path_along_best_axis_1e-16_ohm_m2": 23.8, "resistivity_times_mean_free_path_along_worst_axis_1e-16_ohm_m2": 33.0, "spin_polarisation_of_current_percent": 79}, "structure": {"cell": {"a": 4.372, "c": 12.288}, "sites": [["Mn", "2a", 0, 0, 0], ["Mn", "4e", 0, 0, 0.2478], ["Rh", "8g", 0, 0.5, 0.1258], ["Sb", "2b", 0, 0, 0.5]], "relaxed_in": "r²SCAN", "starting_structure": "a guess, made by putting other elements into another crystal's structure, and relaxing or resizing it with learned potentials"}, "ground_state": {"method": "r²SCAN", "program": "dft", "energy_above_hull_meV_per_atom": 0, "magnetic_order": "ferromagnetic"}, "notes_on_the_results": {"notes": ["The plasma frequency is 3.53 eV in the ab plane and 3.30 along c, with a root mean square of 3.46.", "The resistivity times λ is 23.8 × 10⁻¹⁶ Ω m² in the ab plane and 33.0 along c, with a harmonic mean of 26.2.", "The mean plasma frequency is 3.27 eV for the majority spin and 1.12 eV for the minority spin, which add in squares. In these sums the two spins have 0.18 and 0.03 states per eV and atom, with root-mean-square velocities of 5.86 and 4.78 × 10⁵ m/s. With one relaxation time, the current's spin polarisation is 79%, in favour of the majority spin."]}, "run_times": {"this_property": ["r²SCAN single point with band energies, 9 runs (8 atoms, 800 k-points, spin-polarised): from 16 s (bands at 87 k-points) to 27 s (bands at 356 k-points) on 16 vCPUs (AMD EPYC), summing to 3.3 min.", "BoltzTraP2, band interpolation and Boltzmann transport, 4 runs (8 atoms, 12 bands): from 8 s (87 irreducible k-points) to 17 s (1,066 irreducible k-points) on 4 vCPUs (AMD EPYC), summing to 43 s.", "Together these used 56 vCPU-minutes."]}}